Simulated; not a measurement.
{"property": "local vibrational modes of a defect", "host": "hafnon, HfSiO₄", "formula": "HfSiO4", "defect": "F on a site of O paired with a vacancy of Hf", "symbol": "F_O–v_Hf", "charge": "-3", "space_group_of_the_host": "I4_1/amd", "series": ["Local modes of F on a site of O paired with another defect, in hafnon, HfSiO₄", "Local modes of F_O–v_Hf in hafnon, HfSiO₄, by charge", "Local modes of F_O–v_Hf(-3) across hosts"], "method": "Every value is calculated by DFT, and not measured, in the plane-wave PAW program VASP 6.6.1, and is in the meta-GGA r²SCAN unless it's under another method's name. The cell has 96 sites, on the lattice of r²SCAN in our DFT code, with one mean-value k-point, a cutoff of 500 eV and the PAW files F_GW_new, Hf_sv_GW, O_GW_new and Si. Its charge has a uniform background, and its forces no correction for that. Each run began with a rough one in PBEsol, from neutral atoms, whose mismatch in charge can set off a BRMIX warning there. The form and spin that it starts from were the lowest at this charge in HSE06, in a search of many sites, shapes and spins in our DFT code, on an earlier build, in which this charge is stable for some Fermi levels. That leaves out states whose carrier spreads into the host's bands. Such a search misses a lower form in about 4% of cases. r²SCAN relaxed that start, and moved the light atom (F#1) by ±0.02 Å along three axes. The other force constants began as the perfect supercell's in r²SCAN, with guessed springs for new bonds. Those that a local mode needs were then calculated, by further moves along it, until at least 95% of it lay along calculated moves. That analysis is by our own code. To compare methods, the screened hybrid HSE06 and the GGAs PBEsol and RPBE were each set to relax the defect in that cell, and to move it there along the highest of those modes, up to three (only the highest of a degenerate set), allowing for a small change in their shape. All keep that one lattice. Each method's own would change its values. There is no dispersion term, spin–orbit coupling, temperature or zero-point expansion of the lattice.", "lab_check": "For modes of heavier atoms, r²SCAN passed a check against 45 measured lines in semiconductors, with none in an oxide. It found no mode for one. Its harmonic values of the rest were 2.0% off on average and 9% at worst, and its changes between defects in one host were 8% off, with the right sign in 269 of the 270 that were over 3%. HSE06 was about 2% off, and PBEsol and RPBE 3 to 4% too low. Over both H and heavier atoms, 45 isotope shifts were 4.6% off. Most of the measured lines were read in abstracts, reviews and tables, and no mode in a gap of the host's bands was among them.", "known_error": "In 95 defects in oxides, nitrides and other crystals with wide gaps, a cell of about twice this size changed local modes by 0.5% on average and 2.6% at most, but for one that relaxed otherwise. A 2×2×2 k-mesh changed those of about 120 defects by 0.2% on average and 3% at most. Harder PAW files at 950 eV changed 115 defects' modes by 0.5% on average and 7% at most. Moving every atom changed three defects' by at most 0.2%. A mode near a band's edge can count as local in one cell and not in another, and one can be missed if it's weakly localised, above all in a gap, or if it lies mostly on a displaced neighbour. Under 1,000 cm⁻¹ HSE06's values, which come from its forces, are now and then rough. ", "definitions": "A local mode here lies outside the perfect crystal's phonon bands (over 1% above their top, or in a gap and 2.5% clear of them), and has at least 30% of its kinetic energy on the light atoms and their neighbours. The defect's other atoms may have modes of their own, which are given apart, and only where they were calculated and lie over 2% above the bands. The point group is that of the atoms within about 3 Å of the defect, to 0.05 Å. Modes that it makes degenerate are given as one, at their mean, since the cell's shape and its k-points can split them, and can lower the point group too. Wavenumbers are harmonic unless they're called anharmonic, and are for each element's commonest isotope. Whether a mode shows in infrared absorption or Raman scattering isn't calculated. A light atom's force constants and own wavenumbers are with every other atom held, along its three principal axes, and aren't lines of a spectrum. Its quartiles are those of the wavenumbers among which its kinetic energy along that axis is shared once all atoms move. Inside the host's bands these are rough, since they rest mostly on the perfect crystal's force constants, and are no sharp lines. A small v is a vacancy.", "structure_in_r²SCAN": {"shape": "One F lies on a 3-fold site of O, with 1 Si at 1.62 Å and 1 Hf at 2.43 Å. An 8-fold site of Hf is empty, 2.14 Å from the F.", "point_group": "Cs", "atoms_Å": {"F#1": "0.000 0.000 0.000", "Si#2": "-1.272 -0.005 0.998", "Hf#3": "-1.203 -0.005 -2.113"}, "largest_force_left_eV/Å": 0.006}, "electrons_in_r²SCAN": {"net_spin_μB": 0, "least_gap_within_one_spin_at_the_k_point_eV": 5.42, "energies_of_other_net_spins_above_it_unrelaxed_eV": {"2 μB": 5.63}}, "top_of_the_host's_phonon_bands_in_r²SCAN": "1117 cm⁻¹, from the force constants of a perfect cell of 180 sites. Those lack the long-range field of the longest longitudinal optical waves, which may lie higher, or in a gap. Without that field a gap among the optical bands can also close, and a mode in it then isn't listed.", "local_modes": [{"r²SCAN_wavenumber_cm⁻¹": 827, "degeneracy": 1, "lies": "in the gap between the host's phonon bands, from 681 to 877 cm⁻¹", "motion": "It mainly stretches Si#2–F#1.", "shares_of_its_kinetic_energy": {"F#1": 0.53, "Si#2": 0.34}, "moves_for_a_longest_of_1": {"F#1": "0.84 0.00 -0.54", "Si#2": "-0.57 0.00 0.34"}, "changes_of_bonds_with_those_moves": {"F#1–Si#2": 1.65}, "direction_of_F#1's_move": "57° from the c axis", "isotopes_in_r²SCAN": [{"change": "³⁰Si in place of ²⁸Si at Si#2", "wavenumber_cm⁻¹": 817, "shift_cm⁻¹": -9.7}], "by_method_cm⁻¹": {"r²SCAN": 827, "HSE06": 838, "PBEsol": 806, "RPBE": 812}, "methods'_range_as_%_of_their_mean": 3.9}], "light_atoms_in_r²SCAN": [{"atom": "F#1", "neighbours_Å": {"Si#2": 1.617, "Hf#3": 2.432}, "angle_between_them_°": 98, "principal_axes": [{"axis": "-0.85 0.00 0.52", "force_constant_eV/Å²": 31.1, "own_wavenumber_cm⁻¹": 667, "quartiles_cm⁻¹": [310, 830, 830]}, {"axis": "-0.52 0.00 -0.85", "force_constant_eV/Å²": 5.96, "own_wavenumber_cm⁻¹": 292, "quartiles_cm⁻¹": [210, 230, 260]}, {"axis": "-0.01 1.00 0.00", "force_constant_eV/Å²": 3.53, "own_wavenumber_cm⁻¹": 225, "quartiles_cm⁻¹": [170, 170, 220]}]}], "bonds_by_method_Å": {"F#1–Si#2": {"r²SCAN": 1.617, "HSE06": 1.612, "PBEsol": 1.627, "RPBE": 1.627}}, "host_crystal": {"primitive_cell_Å": ["3.2906 3.2906 2.9854", "-3.2906 -3.2906 2.9854", "3.2906 -3.2906 -2.9854"], "supercell_matrices": {"96 sites": [[-2, 0, 0], [0, 0, -2], [-2, -2, -2]]}}, "run_times": ["r²SCAN relaxation, force constants and local modes, in VASP, in the small cell (95 atoms): 1,667 s on 16 vCPUs (AMD EPYC).", "HSE06 relaxation and displacements, in VASP, in the small cell (95 atoms): 3,127 s on 32 vCPUs (AMD EPYC).", "PBEsol relaxation and displacements, in VASP, in the small cell (95 atoms): 738 s on 16 vCPUs (AMD EPYC).", "RPBE relaxation and displacements, in VASP, in the small cell (95 atoms): 652 s on 16 vCPUs (AMD EPYC).", "r²SCAN single point at another spin, in VASP, in the small cell (95 atoms): 445 s on 16 vCPUs (AMD EPYC)."]}